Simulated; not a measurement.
{"formula": "K3TlCl4", "space_group": "I4/mmm", "property": "orbital make-up of the electronic states", "method": {"name": "r²SCAN+rVV10, with Löwdin's projections of the states", "program": "our DFT code", "known_error": "In our tests on 61 crystals, our DFT code and VASP agreed within 0.05 eV on a centre and 1 point on a share nine times in ten, but another choice of orbitals often changes a share by 10 to 60% of itself, and typically moves a centre by 0.1 eV, or by 0.3 for an early metal's d and 0.7 for a metal's p."}, "notes": ["Our DFT code projects the states on free atoms' orbitals, made orthogonal by Löwdin's method, and our own script averages over energy, so counts and shares are approximate.", "A shell's centre is the mean energy of the middle 80% of its filled states, over all its element's atoms, and its marks are the means around their 10% and 90% points. Its count includes its share of the bonds, so a formally empty shell has one too.", "Energies are from the valence-band top, and states are counted down to −17 eV. A shell may have gaps between its marks, so its centre is a mean and needn't be a level. Weight in a distant band can pull a mark far out, and the centre too.", "The shares of the highest filled and the lowest empty state are means over any states that are degenerate with them. Those within 0.3 eV can differ, since a flatter band nearby can outweigh that state.", "The rest of the states lies in shells that aren't named, such as most elements' outer s, or in no orbital, as between the atoms. Most metals' empty p shells aren't projected on, so their neighbours' counts and shares take in part of that weight.", "These states are calculated without spin–orbit coupling, which would split Tl 6p.", "The remaining notes are on the crystal's structure and ground state.", "Without spin–orbit coupling, the gap in r²SCAN+rVV10 of a halide of Tl or Pb is typically about 10% too narrow.", "With spin–orbit coupling a gap in r²SCAN+rVV10 is usually too narrow, so it needn't be nearer the real one than the gap without."], "values": {"filled_shells": {"K 3p": {"electrons_per_atom": 6.0, "centre_eV": -12.52, "lower_mark_eV": -12.6, "upper_mark_eV": -12.4}, "Tl 6s": {"electrons_per_atom": 1.9, "centre_eV": -3.52, "lower_mark_eV": -5.0, "upper_mark_eV": -0.5}, "Tl 6p": {"electrons_per_atom": 0.8, "centre_eV": null, "lower_mark_eV": null, "upper_mark_eV": -1.9}, "Cl 3p": {"electrons_per_atom": 5.7, "centre_eV": -2.18, "lower_mark_eV": -2.8, "upper_mark_eV": -1.7}}, "shares_within_0.3_eV_of_the_valence_band_top_percent": {"Cl 3p": 59, "Tl 6s": 38, "Tl 6p": 2, "the rest": 2}, "shares_within_0.3_eV_of_the_conduction_band_bottom_percent": {"Tl 6p": 82, "Cl 3p": 4, "the rest": 14}, "shares_of_the_highest_filled_state_percent": {"Cl 3p": 60, "Tl 6s": 39, "the rest": 1}, "shares_of_the_lowest_empty_state_percent": {"Tl 6p": 88, "the rest": 12}}, "structure": {"cell": {"a": 6.27, "c": 12.548}, "sites": [["K", "2a", 0, 0, 0], ["K", "4d", 0, 0.5, 0.25], ["Tl", "2b", 0, 0, 0.5], ["Cl", "4c", 0, 0.5, 0], ["Cl", "4e", 0, 0, 0.2455]], "relaxed_in": "r²SCAN+rVV10", "starting_structure": "a guess, made by putting other elements into another crystal's structure, and relaxing or resizing it with learned potentials"}, "ground_state": {"method": "r²SCAN+rVV10", "program": "our DFT code", "energy_above_hull_meV_per_atom": 9, "magnetic_order": "none"}, "notes_on_the_results": {"notes": ["Part of Tl 6p lies far down, among the s bands, which pull its lower mark down to −14.5 eV, and can pull its centre too, which comes out at −4.72 eV, so neither is given as a value.", "The highest energy at which K 3p holds most of the states is −12.32 eV, and the next band begins 2.20 eV above that."]}, "run_times": {"this_property": ["Our DFT code, r²SCAN+rVV10 single point with density of states (8 atoms, 5×5×5 k-mesh, 10×10×10 k-mesh for the density of states): 15 s on 16 vCPUs (Intel Xeon)."]}}